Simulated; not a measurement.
{"series": "Adsorption of MoCl5 on hydroxylated (0001) faces of semiconductors", "what_changes": "the compound", "about": "These values are gathered from the members' own records, and the series may have further members that aren't given here. A pair of members is compared in the methods that have both. The methods disagree on it if two put it in opposite orders, each by more than any stated margin, and it's otherwise too close to tell if one is within that margin. Signs are counted likewise. A percentage is null where the mean size is within the margin. Agreement between methods doesn't show that they're right.", "quantities": [{"quantity": "adsorption energy, in eV", "methods_and_checks": ["Plane-wave PAW DFT, with one adsorbate in a periodic slab's cell. A learned potential proposed the poses, r²SCAN+rVV10 relaxed the best, and the other functionals took its lowest structure, which they relaxed again on metals and left as it was elsewhere, so another form may be lower in them. Each value is for the lowest structure found in which the adsorbate stays whole, counted from the clean slab and the free adsorbate, and is negative for binding. A member that reacted in every start, or in effect in its lowest structure, is missing. Reactions weren't searched for and no barrier was calculated, so a member with no remark on a lower product may be only metastable too. Members can also differ in their cell, as each one's coverage shows, and unlike surfaces in their slab's thickness and in how fully they're ended."], "members": [{"member": "4H-SiC(0001), with one OH on each top Si atom", "note": "1.0 per nm²; no bond to the surface; its class is unchecked against measurements; its own record has a doubt", "r²SCAN+rVV10": -0.5, "rev-vdW-DF2": -0.39, "RPBE-D3": -0.44, "HSE06-D3": -0.61}, {"member": "GaN(0001), with OH on three in four of the top Ga atoms and H₂O on the rest", "note": "1.0 per nm²; Mo bonded to the surface's O at 1.83 Å, hydrogen-bonded, with 2 O–H bonds of the slab opened; counted from a metastable form of the clean slab; the search also met a lower product of a reaction, at -2.38 eV in r²SCAN+rVV10; its class is unchecked against measurements", "r²SCAN+rVV10": -1.9, "rev-vdW-DF2": -1.65, "RPBE-D3": -1.39, "HSE06-D3": -2.15, "ωB97M-V": -1.8}, {"member": "hydroxylated wurtzite ZnO(0001), with 5.6 bridging OH per nm²", "note": "0.9 per nm²; Mo bonded to the surface's O at 1.73 Å, hydrogen-bonded, with 1 Mo–Cl bond much stretched, with 7 Zn–O and 1 O–H bonds of the slab opened; the search also met a lower product of a reaction, at -5.27 eV in r²SCAN+rVV10; its class is unchecked against measurements; its own record has a doubt", "r²SCAN+rVV10": -4.82, "rev-vdW-DF2": -4.34, "RPBE-D3": -4.66, "HSE06-D3": -5.26, "ωB97M-V": -5.01}], "agreement": {"margin": 0.05, "all methods": {"on_each_member's_sign": {"agree": 3, "disagree": 0}, "on_each_pair's_order": {"agree": 3, "disagree": 0}}, "rev-vdW-DF2 against r²SCAN+rVV10": {"on_each_member's_sign": {"agree": 3, "disagree": 0}, "on_each_pair's_order": {"agree": 3, "disagree": 0}, "mean_difference": 0.28, "mean_absolute_difference_as_percent_of_the_mean_size": 11.6, "mean_absolute_difference_in_changes_between_members_as_percent_of_their_mean_size": 8.6}, "RPBE-D3 against r²SCAN+rVV10": {"on_each_member's_sign": {"agree": 3, "disagree": 0}, "on_each_pair's_order": {"agree": 3, "disagree": 0}, "mean_difference": 0.243, "mean_absolute_difference_as_percent_of_the_mean_size": 10.1, "mean_absolute_difference_in_changes_between_members_as_percent_of_their_mean_size": 10.4}, "HSE06-D3 against r²SCAN+rVV10": {"on_each_member's_sign": {"agree": 3, "disagree": 0}, "on_each_pair's_order": {"agree": 3, "disagree": 0}, "mean_difference": -0.267, "mean_absolute_difference_as_percent_of_the_mean_size": 11.1, "mean_absolute_difference_in_changes_between_members_as_percent_of_their_mean_size": 7.6}, "ωB97M-V against r²SCAN+rVV10": {"on_each_member's_sign": {"agree": 2, "disagree": 0}, "on_each_pair's_order": {"agree": 1, "disagree": 0}, "mean_difference": -0.045, "mean_absolute_difference_as_percent_of_the_mean_size": 4.3, "mean_absolute_difference_in_changes_between_members_as_percent_of_their_mean_size": 9.9}}}]}